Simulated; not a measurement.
{"series": "Adsorption of compounds of C on hydroxylated monoclinic HfO₂(001), with 7.6 bridging OH per nm²", "what_changes": "the ligands", "about": "These values are gathered from the members' own records, and the series may have further members that aren't given here. A pair of members is compared in the methods that have both. The methods disagree on it if two put it in opposite orders, each by more than any stated margin, and it's otherwise too close to tell if one is within that margin. Signs are counted likewise. A percentage is null where the mean size is within the margin. Agreement between methods doesn't show that they're right.", "quantities": [{"quantity": "adsorption energy, in eV", "methods_and_checks": ["Plane-wave PAW DFT, with one adsorbate in a periodic slab's cell. A learned potential proposed the poses, r²SCAN+rVV10 relaxed the best, and the other functionals took its lowest structure, which they relaxed again on metals and left as it was elsewhere, so another form may be lower in them. Each value is for the lowest structure found in which the adsorbate stays whole, counted from the clean slab and the free adsorbate, and is negative for binding. A member that reacted in every start, or in effect in its lowest structure, is missing. Reactions weren't searched for and no barrier was calculated, so a member with no remark on a lower product may be only metastable too. Members can also differ in their cell, as each one's coverage shows, and unlike surfaces in their slab's thickness and in how fully they're ended."], "members": [{"member": "CH4", "note": "0.9 per nm²; no bond to the surface; its class is unchecked against measurements", "r²SCAN+rVV10": -0.24, "rev-vdW-DF2": -0.18, "RPBE-D3": -0.24, "HSE06-D3": -0.26, "ωB97M-V": -0.24}, {"member": "CHF3", "note": "0.9 per nm²; F bonded to the surface's Hf at 2.59 Å; its class is unchecked against measurements", "r²SCAN+rVV10": -0.5, "rev-vdW-DF2": -0.34, "RPBE-D3": -0.25, "HSE06-D3": -0.37, "ωB97M-V": -0.49}, {"member": "CF4", "note": "0.9 per nm²; no bond to the surface; its class is unchecked against measurements", "r²SCAN+rVV10": -0.32, "rev-vdW-DF2": -0.2, "RPBE-D3": -0.16, "HSE06-D3": -0.22, "ωB97M-V": -0.31}], "agreement": {"margin": 0.05, "all methods": {"on_each_member's_sign": {"agree": 3, "disagree": 0}, "on_each_pair's_order": {"agree": 1, "disagree": 1, "too_close_to_tell": 1}}, "rev-vdW-DF2 against r²SCAN+rVV10": {"on_each_member's_sign": {"agree": 3, "disagree": 0}, "on_each_pair's_order": {"agree": 2, "disagree": 0, "too_close_to_tell": 1}, "mean_difference": 0.113, "mean_absolute_difference_as_percent_of_the_mean_size": 32.1, "mean_absolute_difference_in_changes_between_members_as_percent_of_their_mean_size": 38.5}, "RPBE-D3 against r²SCAN+rVV10": {"on_each_member's_sign": {"agree": 3, "disagree": 0}, "on_each_pair's_order": {"agree": 1, "disagree": 1, "too_close_to_tell": 1}, "mean_difference": 0.137, "mean_absolute_difference_as_percent_of_the_mean_size": 38.7, "mean_absolute_difference_in_changes_between_members_as_percent_of_their_mean_size": 96.2}, "HSE06-D3 against r²SCAN+rVV10": {"on_each_member's_sign": {"agree": 3, "disagree": 0}, "on_each_pair's_order": {"agree": 2, "disagree": 0, "too_close_to_tell": 1}, "mean_difference": 0.07, "mean_absolute_difference_as_percent_of_the_mean_size": 23.6, "mean_absolute_difference_in_changes_between_members_as_percent_of_their_mean_size": 57.7}, "ωB97M-V against r²SCAN+rVV10": {"on_each_member's_sign": {"agree": 3, "disagree": 0}, "on_each_pair's_order": {"agree": 3, "disagree": 0}, "mean_difference": 0.00667, "mean_absolute_difference_as_percent_of_the_mean_size": 1.9, "mean_absolute_difference_in_changes_between_members_as_percent_of_their_mean_size": 3.8}}}]}